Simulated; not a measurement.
{"series": "Thermal ALD on Ir(111) from IrH(PF3)4", "what_changes": "the co-reactant", "about": "These values are gathered from the members' own records, and the series may have further members that aren't given here. A pair of members is compared in the methods that have both. The methods disagree on it if two put it in opposite orders, each by more than any stated margin, and it's otherwise too close to tell if one is within that margin. Signs are counted likewise. A percentage is null where the mean size is within the margin. Agreement between methods doesn't show that they're right.", "quantities": [{"quantity": "the lowest temperature at which the film grows, limited or not, in K", "methods_and_checks": ["Our own mean-field simulations of thermal ALD on one face of the film, every 25 °C from 50 to 650 °C, with rate constants from plane-wave DFT: rev-vdW-DF2's structures and vibrations, and each functional's single points. Doses are 10 Pa of the precursor for 2 s and 100 Pa of each co-reactant for 10 s. optB88-vdW is close kin to rev-vdW-DF2, and RPBE has no dispersion, which can give a molecule a false barrier to landing. The model has only the film's own surface and buries free carbon only where a quantity says so, so it can miss the decomposition that ends a real window. It assumes that by-products never return, so that an uphill cycle can run, that a dose of Si or B limits itself, and that just one layer of a compound film can react in a cycle, and mixes freely. It also assumes that H and a co-reactant's own species don't crowd the precursor's, though in DFT's layers they do. Many windows rest on that, so a note gives rev-vdW-DF2's value with shared crowding where it differs. Each cycle has its own list of steps, whose choice can change a carbon-bearing precursor's growth hundreds of times, and decide whether there is any. A full layer can jam, since a step's products need their whole size in it, which can give a false lack of growth. Growth can be very sensitive to those sizes: making one residue 7% smaller cut one cycle's a hundredfold, and giving fragments that differ only in H their own sizes, in place of one, moved some onsets by over 200 K, in several functionals alike. Growth counts as the film's where it's near its composition, the precursor doesn't go on depositing with its residues, and no one foreign solid stays favoured, with over one atom a nm² of its foreign elements on the face, through all the doses (in unlimited growth, the precursor's) of the last cycle, or of most of the last ones where they swing. One usually is after some dose, so a real film may be impure. Growth doesn't count as self-limited where a longer dose of the precursor, or of a co-reactant with Al or Zn, was found to raise the deposit steeply, to several layers. All four functionals put every checked deposition from a halide, a carbonyl or RuO4 too far uphill, by about half of its enthalpy's mean size, so a lack of growth, or etching, may be false even where they agree. This model missed our pass mark against published processes (70% of each outcome right, and temperatures within 50 K, better than guessing their median and 75% in order). So did an earlier version, whose cases guided its changes. It ran at its own doses, on flat faces, and is fitted to no case, but wasn't built blind to any. Growth counted, self-limited or not, at any temperature that the paper tried, unless one foreign solid stayed favoured. The figures are rev-vdW-DF2's. Its new cases are too few for a pass. Of 6 processes that grew the metal, it grew it in 3, but all of those are just old cases with one more dose. In 6 that grew an oxide or a nitride, it grew no metal, but nothing else either. For 7 precursors, its temperatures of decomposition were a mean 219 K from the published ones (42% of the absolute temperature; +162 K with its sign), or 120 K (23%; +40 K) if their carbon can become graphite, against 85 K for guessing their median. Many of the published ones are only upper bounds, and one is disputed. On the old cases, which are no test of the changes, it grew the metal in 19 of the 24 that did (RPBE in 4, and rev-vdW-DF2 in 2 if every adsorbate crowds every other), and wrongly in 3 of the 11 that didn't. It was off by 78 K (16%; +58 K) in 18 lowest reported temperatures of growth, against 47 K for guessing, and by 267 K (50%; +255 K) in 8 of decomposition, or 126 K (24%; +37 K) with graphite, against 86 K. Temperatures outside 50 to 650 °C count as those ends, and without graphite 9 of the 15 precursors didn't decompose below 650 °C. Most of the processes that grew the metal burn the ligands of Ru, Rh or Ir, and none confirms the model's growth from a chloride, or of a silicide or an aluminide. The model also missed our pass mark on published processes for Co, Cu, Ni, Pt, W and four nitrides, with no silicide or aluminide among them. They were listed beforehand, but the model was then changed after runs on closely related cycles, and a few weren't calculated. In rev-vdW-DF2 it grew the metal in 13 of 15 that did (7 if every adsorbate crowds every other, and 4 in RPBE), though two of those were only a Cu precursor's own decomposition. The count stayed at 13 until more of nitrogen's steps were added, which made it 14, but that came after these results had been seen, so the gain is no test. It grew the metal in just 2 of 12 more that had been set aside as poorer tests. It grew a conducting nitride in 2 of 10 that did, and only from 450 °C. Of 28 that gave an oxide, another nitride or nothing, it wrongly grew the conductor in 11 (4 with that crowding), and nothing in 14. With O₂ or O₃ as the only co-reactant, all 12 processes of Co, Cu, Ni and W really gave oxides, but it gave the metal in 7. It was off by a mean 122 K (23% of the absolute temperature; +89 K with its sign) in 11 lowest reported temperatures of growth, most of all on the nitrides, against 79 K for guessing their median. In 11 temperatures of decomposition, many only bounds and none on Cu or Ni, it was off by 264 K (51%; +264 K), or 135 K (26%; +84 K) with graphite, against 66 K. Those figures count as 650 °C the 2 that didn't grow below that, and the 7 that didn't decompose (1 with graphite)."], "members": [{"member": "(CH3)2NNH2", "note": "None up to 923 K in rev-vdW-DF2, optB88-vdW and RPBE. The cycles already deposit from 448 K in r²SCAN+rVV10 (solid C), and only the favouring of that solid keeps this from counting. How much of it would form wasn't calculated. ", "r²SCAN+rVV10": 523.0}, {"member": "(CH3)3CNH2", "note": "None up to 923 K in rev-vdW-DF2, optB88-vdW and RPBE. The cycles already deposit from 623 K in r²SCAN+rVV10 (solid C), and only the favouring of that solid keeps this from counting. How much of it would form wasn't calculated. Growth counts as self-limited at 400 to 425 °C in r²SCAN+rVV10, though it's unlimited at a lower temperature. Only thresholds tell the two apart, so it may still rise in step with the dose.", "r²SCAN+rVV10": 748.0}, {"member": "CH3CH(CH3)OH", "note": "None up to 923 K in rev-vdW-DF2, optB88-vdW and RPBE. Growth counts as self-limited at 400 to 425 °C in r²SCAN+rVV10, though it's unlimited at a lower temperature. Only thresholds tell the two apart, so it may still rise in step with the dose.", "r²SCAN+rVV10": 373.0}, {"member": "CH3CH2I and then H2", "note": "None up to 923 K in rev-vdW-DF2, optB88-vdW and RPBE. The cycles already deposit from 373 K in r²SCAN+rVV10 (solid C) and 498 K in optB88-vdW (solid C), and only the favouring of that solid keeps this from counting. How much of it would form wasn't calculated. Growth counts as self-limited at 400 °C in r²SCAN+rVV10, though it's unlimited at a lower temperature. Only thresholds tell the two apart, so it may still rise in step with the dose. ", "r²SCAN+rVV10": 473.0}, {"member": "CH3CH2OH", "note": "None up to 923 K in rev-vdW-DF2, optB88-vdW and RPBE. The cycles already deposit from 373 K in r²SCAN+rVV10 (solid C), and only the favouring of that solid keeps this from counting. How much of it would form wasn't calculated. Growth counts as self-limited at 400 to 425 °C in r²SCAN+rVV10, though it's unlimited at a lower temperature. Only thresholds tell the two apart, so it may still rise in step with the dose.", "r²SCAN+rVV10": 748.0}, {"member": "CH3OH", "note": "None up to 923 K in rev-vdW-DF2, optB88-vdW and RPBE. The cycles already deposit from 398 K in r²SCAN+rVV10 (solid C), and only the favouring of that solid keeps this from counting. How much of it would form wasn't calculated. Growth counts as self-limited at 400 to 425 °C in r²SCAN+rVV10, though it's unlimited at a lower temperature. Only thresholds tell the two apart, so it may still rise in step with the dose.", "r²SCAN+rVV10": 748.0}, {"member": "H2", "note": "None up to 923 K in rev-vdW-DF2, optB88-vdW and RPBE. With shared crowding, 323 K. Growth counts as self-limited at 375 to 400 °C in r²SCAN+rVV10, though it's unlimited at a lower temperature. Only thresholds tell the two apart, so it may still rise in step with the dose. ", "r²SCAN+rVV10": 373.0}, {"member": "H2O", "note": "None up to 923 K in rev-vdW-DF2, optB88-vdW and RPBE. Growth counts as self-limited at 400 °C in r²SCAN+rVV10, though it's unlimited at a lower temperature. Only thresholds tell the two apart, so it may still rise in step with the dose. ", "r²SCAN+rVV10": 373.0}, {"member": "H2O2", "note": "None up to 923 K in RPBE. Perhaps lower in rev-vdW-DF2, r²SCAN+rVV10 and optB88-vdW. With shared crowding, none. At 200 °C rev-vdW-DF2 favours solid IrO2 after H2O2, by 0.52 eV an atom. The model keeps such atoms on top, for another dose to remove, so a real film may be less pure, or that solid. IrO2 or IrO3 leaves as fast as its vapour pressure in the model allows at 325 to 600 and 650 °C in rev-vdW-DF2; 500 to 650 °C in r²SCAN+rVV10; 325 to 650 °C in optB88-vdW. That rate is an upper bound, and the pressure can be several powers of ten off, so any etching, onset or end of growth there is unsure. Up to 400 °C the film is etched as IrO3 in only some functionals (375 to 400 °C in rev-vdW-DF2; 100 to 400 °C in RPBE), so that may be their error. At 100 °C that gas's vapour pressure is about 1e-16 Pa in rev-vdW-DF2, 1e-25 Pa in r²SCAN+rVV10, 1e-17 Pa in optB88-vdW and 1e3 Pa in RPBE.", "rev-vdW-DF2": 323.0, "r²SCAN+rVV10": 323.0, "optB88-vdW": 323.0}, {"member": "HCHO", "note": "None up to 923 K in rev-vdW-DF2 and RPBE. The cycles already deposit from 423 K in r²SCAN+rVV10 (solid C) and 523 K in optB88-vdW (solid C), and only the favouring of that solid keeps this from counting. How much of it would form wasn't calculated. Growth counts as self-limited at 425 °C in r²SCAN+rVV10, though it's unlimited at a lower temperature. Only thresholds tell the two apart, so it may still rise in step with the dose. ", "r²SCAN+rVV10": 548.0, "optB88-vdW": 548.0}, {"member": "HCOOH", "note": "None up to 923 K in rev-vdW-DF2 and RPBE. The cycles already deposit from 398 K in r²SCAN+rVV10 (solid C) and 423 K in optB88-vdW (solid C), and only the favouring of that solid keeps this from counting. How much of it would form wasn't calculated. Growth counts as self-limited at 400 to 425 °C in r²SCAN+rVV10; 225 to 275 °C in optB88-vdW, though it's unlimited at a lower temperature. Only thresholds tell the two apart, so it may still rise in step with the dose. ", "r²SCAN+rVV10": 523.0, "optB88-vdW": 498.0}, {"member": "HI and then H2", "note": "None up to 923 K in rev-vdW-DF2, optB88-vdW and RPBE. Growth counts as self-limited at 375 to 400 °C in r²SCAN+rVV10, though it's unlimited at a lower temperature. Only thresholds tell the two apart, so it may still rise in step with the dose. ", "r²SCAN+rVV10": 373.0}, {"member": "N2H4", "note": "None up to 923 K in rev-vdW-DF2, optB88-vdW and RPBE. Growth counts as self-limited at 400 °C in r²SCAN+rVV10, though it's unlimited at a lower temperature. Only thresholds tell the two apart, so it may still rise in step with the dose. Near or below the simulated amounts of NH*, DFT's layers rebuild the face or react, so their saturation is unsure, and a real face may go on reacting.", "r²SCAN+rVV10": 373.0}, {"member": "N2O", "note": "None up to 923 K in RPBE. Perhaps lower in rev-vdW-DF2, r²SCAN+rVV10 and optB88-vdW. With shared crowding, none. At 200 °C rev-vdW-DF2 favours solid IrO2 after N2O, by 0.18 eV an atom. The model keeps such atoms on top, for another dose to remove, so a real film may be less pure, or that solid. IrO3 leaves as fast as its vapour pressure in the model allows at 325 to 400 °C in rev-vdW-DF2; 500 to 625 °C in r²SCAN+rVV10; 325 to 475 °C in optB88-vdW. That rate is an upper bound, and the pressure can be several powers of ten off, so any etching, onset or end of growth there is unsure. Up to 400 °C the film is etched as IrO3 in only some functionals (400 °C in rev-vdW-DF2; 350 to 400 °C in RPBE), so that may be their error. At 350 °C that gas's vapour pressure is about 1e-5 Pa in rev-vdW-DF2, 1e-10 Pa in r²SCAN+rVV10, 1e-6 Pa in optB88-vdW and 1e6 Pa in RPBE.", "rev-vdW-DF2": 323.0, "r²SCAN+rVV10": 323.0, "optB88-vdW": 323.0}, {"member": "NH3", "note": "None up to 923 K in rev-vdW-DF2 and RPBE. With shared crowding, 348 K. Growth counts as self-limited at 400 to 425 °C in r²SCAN+rVV10, though it's unlimited at a lower temperature. Only thresholds tell the two apart, so it may still rise in step with the dose. ", "r²SCAN+rVV10": 373.0, "optB88-vdW": 448.0}, {"member": "NH3 and then H2", "note": "None up to 923 K in rev-vdW-DF2, optB88-vdW and RPBE. With shared crowding, 323 K. Growth counts as self-limited at 375 to 400 °C in r²SCAN+rVV10, though it's unlimited at a lower temperature. Only thresholds tell the two apart, so it may still rise in step with the dose. ", "r²SCAN+rVV10": 373.0}, {"member": "O2", "note": "None up to 923 K in RPBE. Perhaps lower in rev-vdW-DF2, r²SCAN+rVV10 and optB88-vdW. With shared crowding, none. At 200 °C rev-vdW-DF2 favours solid IrO2 after O2, by 0.47 eV an atom. The model keeps such atoms on top, for another dose to remove, so a real film may be less pure, or that solid. IrO2 or IrO3 leaves as fast as its vapour pressure in the model allows at 325 to 650 °C in rev-vdW-DF2; 500 to 650 °C in r²SCAN+rVV10; 325 to 650 °C in optB88-vdW. That rate is an upper bound, and the pressure can be several powers of ten off, so any etching, onset or end of growth there is unsure. Up to 400 °C the film is etched as IrO3 in only some functionals (375 to 400 °C in rev-vdW-DF2; 50 to 400 °C in RPBE), so that may be their error. At 50 °C that gas's vapour pressure is about 1e-21 Pa in rev-vdW-DF2, 1e-30 Pa in r²SCAN+rVV10, 1e-22 Pa in optB88-vdW and 1e2 Pa in RPBE.", "rev-vdW-DF2": 323.0, "r²SCAN+rVV10": 323.0, "optB88-vdW": 323.0}, {"member": "O2 and then CH3OH", "note": "None up to 923 K in rev-vdW-DF2, optB88-vdW and RPBE. The cycles already deposit from 323 K in r²SCAN+rVV10 (solid C), and only the favouring of that solid keeps this from counting. How much of it would form wasn't calculated. IrO2 or IrO3 leaves as fast as its vapour pressure in the model allows at 325 to 650 °C in rev-vdW-DF2; 500 to 650 °C in r²SCAN+rVV10; 325 to 650 °C in optB88-vdW. That rate is an upper bound, and the pressure can be several powers of ten off, so any etching, onset or end of growth there is unsure. Up to 400 °C the film is etched as IrO3 in only some functionals (350 to 400 °C in rev-vdW-DF2; 375 to 400 °C in optB88-vdW; 50 to 400 °C in RPBE), so that may be their error. At 50 °C that gas's vapour pressure is about 1e-21 Pa in rev-vdW-DF2, 1e-30 Pa in r²SCAN+rVV10, 1e-22 Pa in optB88-vdW and 1e2 Pa in RPBE.", "r²SCAN+rVV10": 548.0}, {"member": "O2 and then H2", "note": "None up to 923 K in RPBE. Perhaps lower in rev-vdW-DF2, r²SCAN+rVV10 and optB88-vdW. With shared crowding, 423 K. At 125 °C rev-vdW-DF2 favours solid IrO2 after O2, by 0.45 eV an atom. The model keeps such atoms on top, for another dose to remove, so a real film may be less pure, or that solid. IrO2 or IrO3 leaves as fast as its vapour pressure in the model allows at 325 to 650 °C in rev-vdW-DF2; 500 to 650 °C in r²SCAN+rVV10; 325 to 650 °C in optB88-vdW. That rate is an upper bound, and the pressure can be several powers of ten off, so any etching, onset or end of growth there is unsure. Growth counts as self-limited at 275 °C in optB88-vdW, though it's unlimited at a lower temperature. Only thresholds tell the two apart, so it may still rise in step with the dose. Up to 400 °C the film is etched as IrO3 in only some functionals (350 to 400 °C in rev-vdW-DF2; 375 to 400 °C in optB88-vdW; 50 to 400 °C in RPBE), so that may be their error. At 50 °C that gas's vapour pressure is about 1e-21 Pa in rev-vdW-DF2, 1e-30 Pa in r²SCAN+rVV10, 1e-22 Pa in optB88-vdW and 1e2 Pa in RPBE.", "rev-vdW-DF2": 323.0, "r²SCAN+rVV10": 323.0, "optB88-vdW": 323.0}, {"member": "O2 and then NH3", "note": "None up to 923 K in RPBE. Perhaps lower in rev-vdW-DF2, r²SCAN+rVV10 and optB88-vdW. With shared crowding, none. At 125 °C rev-vdW-DF2 favours solid IrO2 after O2, by 0.45 eV an atom; and IrO2 after NH3, by 0.44 eV an atom. The model keeps such atoms on top, for another dose to remove, so a real film may be less pure, or that solid. IrO2 or IrO3 leaves as fast as its vapour pressure in the model allows at 325 to 650 °C in rev-vdW-DF2; 500 to 650 °C in r²SCAN+rVV10; 325 to 650 °C in optB88-vdW. That rate is an upper bound, and the pressure can be several powers of ten off, so any etching, onset or end of growth there is unsure. Up to 400 °C the film is etched as IrO3 in only some functionals (350 to 400 °C in rev-vdW-DF2; 375 to 400 °C in optB88-vdW; 50 to 400 °C in RPBE), so that may be their error. At 50 °C that gas's vapour pressure is about 1e-21 Pa in rev-vdW-DF2, 1e-30 Pa in r²SCAN+rVV10, 1e-22 Pa in optB88-vdW and 1e2 Pa in RPBE.", "rev-vdW-DF2": 323.0, "r²SCAN+rVV10": 323.0, "optB88-vdW": 323.0}, {"member": "O3", "note": "None up to 923 K in RPBE. Perhaps lower in rev-vdW-DF2, r²SCAN+rVV10 and optB88-vdW. With shared crowding, none. At 225 °C rev-vdW-DF2 favours solid IrO2 after O3, by 1.07 eV an atom. The model keeps such atoms on top, for another dose to remove, so a real film may be less pure, or that solid. IrO2 or IrO3 leaves as fast as its vapour pressure in the model allows at 325 to 350 and 425 to 650 °C in rev-vdW-DF2; 500 to 650 °C in r²SCAN+rVV10; 325 to 650 °C in optB88-vdW. That rate is an upper bound, and the pressure can be several powers of ten off, so any etching, onset or end of growth there is unsure. Up to 400 °C the film is etched as IrO3 in only some functionals (400 °C in rev-vdW-DF2; 50 to 400 °C in RPBE), so that may be their error. At 50 °C that gas's vapour pressure is about 1e-21 Pa in rev-vdW-DF2, 1e-30 Pa in r²SCAN+rVV10, 1e-22 Pa in optB88-vdW and 1e2 Pa in RPBE. Near or below the simulated amounts of O*, DFT's layers rebuild the face or react, so their saturation is unsure, and a real face may go on reacting.", "rev-vdW-DF2": 323.0, "r²SCAN+rVV10": 323.0, "optB88-vdW": 323.0}, {"member": "O3 and then H2", "note": "None up to 923 K in RPBE. Perhaps lower in rev-vdW-DF2, r²SCAN+rVV10 and optB88-vdW. With shared crowding, 598 K. At 125 °C rev-vdW-DF2 favours solid IrO2 after O3, by 1.19 eV an atom. The model keeps such atoms on top, for another dose to remove, so a real film may be less pure, or that solid. IrO2 or IrO3 leaves as fast as its vapour pressure in the model allows at 325 to 350 and 425 to 650 °C in rev-vdW-DF2; 500 to 650 °C in r²SCAN+rVV10; 325 to 650 °C in optB88-vdW. That rate is an upper bound, and the pressure can be several powers of ten off, so any etching, onset or end of growth there is unsure. Growth counts as self-limited at 275 °C in optB88-vdW, though it's unlimited at a lower temperature. Only thresholds tell the two apart, so it may still rise in step with the dose. Up to 400 °C the film is etched as IrO3 in only some functionals (350 to 400 °C in rev-vdW-DF2; 375 to 400 °C in optB88-vdW; 50 to 400 °C in RPBE), so that may be their error. At 50 °C that gas's vapour pressure is about 1e-21 Pa in rev-vdW-DF2, 1e-30 Pa in r²SCAN+rVV10, 1e-22 Pa in optB88-vdW and 1e2 Pa in RPBE. Near or below the simulated amounts of O*, DFT's layers rebuild the face or react, so their saturation is unsure, and a real face may go on reacting.", "rev-vdW-DF2": 323.0, "r²SCAN+rVV10": 323.0, "optB88-vdW": 323.0}, {"member": "chd", "note": "None up to 923 K in rev-vdW-DF2, optB88-vdW and RPBE. With shared crowding, 323 K. ", "r²SCAN+rVV10": 373.0}], "agreement": {"margin": 25.0, "all methods": {"on_each_member's_sign": {"agree": 10, "disagree": 0}, "on_each_pair's_order": {"agree": 23, "disagree": 0, "too_close_to_tell": 22}}, "optB88-vdW against r²SCAN+rVV10": {"on_each_member's_sign": {"agree": 10, "disagree": 0}, "on_each_pair's_order": {"agree": 23, "disagree": 0, "too_close_to_tell": 22}, "mean_difference": 5.0, "mean_absolute_difference_as_percent_of_the_mean_size": 2.7, "mean_absolute_difference_in_changes_between_members_as_percent_of_their_mean_size": 24.5}, "rev-vdW-DF2 against r²SCAN+rVV10": {"on_each_member's_sign": {"agree": 7, "disagree": 0}, "on_each_pair's_order": {"agree": 0, "disagree": 0, "too_close_to_tell": 21}, "mean_difference": 0.0, "mean_absolute_difference_as_percent_of_the_mean_size": 0.0, "mean_absolute_difference_in_changes_between_members_as_percent_of_their_mean_size": null}}}, {"quantity": "the width of the film's window of self-limited growth up to 400 °C, in K (25 for each temperature in it)", "methods_and_checks": ["Our own mean-field simulations of thermal ALD on one face of the film, every 25 °C from 50 to 650 °C, with rate constants from plane-wave DFT: rev-vdW-DF2's structures and vibrations, and each functional's single points. Doses are 10 Pa of the precursor for 2 s and 100 Pa of each co-reactant for 10 s. optB88-vdW is close kin to rev-vdW-DF2, and RPBE has no dispersion, which can give a molecule a false barrier to landing. The model has only the film's own surface and buries free carbon only where a quantity says so, so it can miss the decomposition that ends a real window. It assumes that by-products never return, so that an uphill cycle can run, that a dose of Si or B limits itself, and that just one layer of a compound film can react in a cycle, and mixes freely. It also assumes that H and a co-reactant's own species don't crowd the precursor's, though in DFT's layers they do. Many windows rest on that, so a note gives rev-vdW-DF2's value with shared crowding where it differs. Each cycle has its own list of steps, whose choice can change a carbon-bearing precursor's growth hundreds of times, and decide whether there is any. A full layer can jam, since a step's products need their whole size in it, which can give a false lack of growth. Growth can be very sensitive to those sizes: making one residue 7% smaller cut one cycle's a hundredfold, and giving fragments that differ only in H their own sizes, in place of one, moved some onsets by over 200 K, in several functionals alike. Growth counts as the film's where it's near its composition, the precursor doesn't go on depositing with its residues, and no one foreign solid stays favoured, with over one atom a nm² of its foreign elements on the face, through all the doses (in unlimited growth, the precursor's) of the last cycle, or of most of the last ones where they swing. One usually is after some dose, so a real film may be impure. Growth doesn't count as self-limited where a longer dose of the precursor, or of a co-reactant with Al or Zn, was found to raise the deposit steeply, to several layers. All four functionals put every checked deposition from a halide, a carbonyl or RuO4 too far uphill, by about half of its enthalpy's mean size, so a lack of growth, or etching, may be false even where they agree. This model missed our pass mark against published processes (70% of each outcome right, and temperatures within 50 K, better than guessing their median and 75% in order). So did an earlier version, whose cases guided its changes. It ran at its own doses, on flat faces, and is fitted to no case, but wasn't built blind to any. Growth counted, self-limited or not, at any temperature that the paper tried, unless one foreign solid stayed favoured. The figures are rev-vdW-DF2's. Its new cases are too few for a pass. Of 6 processes that grew the metal, it grew it in 3, but all of those are just old cases with one more dose. In 6 that grew an oxide or a nitride, it grew no metal, but nothing else either. For 7 precursors, its temperatures of decomposition were a mean 219 K from the published ones (42% of the absolute temperature; +162 K with its sign), or 120 K (23%; +40 K) if their carbon can become graphite, against 85 K for guessing their median. Many of the published ones are only upper bounds, and one is disputed. On the old cases, which are no test of the changes, it grew the metal in 19 of the 24 that did (RPBE in 4, and rev-vdW-DF2 in 2 if every adsorbate crowds every other), and wrongly in 3 of the 11 that didn't. It was off by 78 K (16%; +58 K) in 18 lowest reported temperatures of growth, against 47 K for guessing, and by 267 K (50%; +255 K) in 8 of decomposition, or 126 K (24%; +37 K) with graphite, against 86 K. Temperatures outside 50 to 650 °C count as those ends, and without graphite 9 of the 15 precursors didn't decompose below 650 °C. Most of the processes that grew the metal burn the ligands of Ru, Rh or Ir, and none confirms the model's growth from a chloride, or of a silicide or an aluminide. The model also missed our pass mark on published processes for Co, Cu, Ni, Pt, W and four nitrides, with no silicide or aluminide among them. They were listed beforehand, but the model was then changed after runs on closely related cycles, and a few weren't calculated. In rev-vdW-DF2 it grew the metal in 13 of 15 that did (7 if every adsorbate crowds every other, and 4 in RPBE), though two of those were only a Cu precursor's own decomposition. The count stayed at 13 until more of nitrogen's steps were added, which made it 14, but that came after these results had been seen, so the gain is no test. It grew the metal in just 2 of 12 more that had been set aside as poorer tests. It grew a conducting nitride in 2 of 10 that did, and only from 450 °C. Of 28 that gave an oxide, another nitride or nothing, it wrongly grew the conductor in 11 (4 with that crowding), and nothing in 14. With O₂ or O₃ as the only co-reactant, all 12 processes of Co, Cu, Ni and W really gave oxides, but it gave the metal in 7. It was off by a mean 122 K (23% of the absolute temperature; +89 K with its sign) in 11 lowest reported temperatures of growth, most of all on the nitrides, against 79 K for guessing their median. In 11 temperatures of decomposition, many only bounds and none on Cu or Ni, it was off by 264 K (51%; +264 K), or 135 K (26%; +84 K) with graphite, against 66 K. Those figures count as 650 °C the 2 that didn't grow below that, and the 7 that didn't decompose (1 with graphite)."], "members": [{"member": "(CH3)2NNH2", "rev-vdW-DF2": 0.0, "r²SCAN+rVV10": 0.0, "optB88-vdW": 0.0, "RPBE": 0.0}, {"member": "(CH3)3CNH2", "note": "Growth counts as self-limited at 400 to 425 °C in r²SCAN+rVV10, though it's unlimited at a lower temperature. Only thresholds tell the two apart, so it may still rise in step with the dose.", "rev-vdW-DF2": 0.0, "r²SCAN+rVV10": 0.0, "optB88-vdW": 0.0, "RPBE": 0.0}, {"member": "CH3CH(CH3)OH", "note": "Growth counts as self-limited at 400 to 425 °C in r²SCAN+rVV10, though it's unlimited at a lower temperature. Only thresholds tell the two apart, so it may still rise in step with the dose.", "rev-vdW-DF2": 0.0, "r²SCAN+rVV10": 0.0, "optB88-vdW": 0.0, "RPBE": 0.0}, {"member": "CH3CH2I and then H2", "note": "Growth counts as self-limited at 400 °C in r²SCAN+rVV10, though it's unlimited at a lower temperature. Only thresholds tell the two apart, so it may still rise in step with the dose. ", "rev-vdW-DF2": 0.0, "r²SCAN+rVV10": 0.0, "optB88-vdW": 0.0, "RPBE": 0.0}, {"member": "CH3CH2OH", "note": "Growth counts as self-limited at 400 to 425 °C in r²SCAN+rVV10, though it's unlimited at a lower temperature. Only thresholds tell the two apart, so it may still rise in step with the dose.", "rev-vdW-DF2": 0.0, "r²SCAN+rVV10": 0.0, "optB88-vdW": 0.0, "RPBE": 0.0}, {"member": "CH3OH", "note": "Growth counts as self-limited at 400 to 425 °C in r²SCAN+rVV10, though it's unlimited at a lower temperature. Only thresholds tell the two apart, so it may still rise in step with the dose.", "rev-vdW-DF2": 0.0, "r²SCAN+rVV10": 0.0, "optB88-vdW": 0.0, "RPBE": 0.0}, {"member": "H2", "note": "With shared crowding, 125 K. Growth counts as self-limited at 375 to 400 °C in r²SCAN+rVV10, though it's unlimited at a lower temperature. Only thresholds tell the two apart, so it may still rise in step with the dose. ", "rev-vdW-DF2": 0.0, "r²SCAN+rVV10": 25.0, "optB88-vdW": 0.0, "RPBE": 0.0}, {"member": "H2O", "note": "Growth counts as self-limited at 400 °C in r²SCAN+rVV10, though it's unlimited at a lower temperature. Only thresholds tell the two apart, so it may still rise in step with the dose. ", "rev-vdW-DF2": 0.0, "r²SCAN+rVV10": 0.0, "optB88-vdW": 0.0, "RPBE": 0.0}, {"member": "H2O2", "note": "With shared crowding, 0 K. At 200 °C rev-vdW-DF2 favours solid IrO2 after H2O2, by 0.52 eV an atom. The model keeps such atoms on top, for another dose to remove, so a real film may be less pure, or that solid. IrO2 or IrO3 leaves as fast as its vapour pressure in the model allows at 325 to 600 and 650 °C in rev-vdW-DF2; 500 to 650 °C in r²SCAN+rVV10; 325 to 650 °C in optB88-vdW. That rate is an upper bound, and the pressure can be several powers of ten off, so any etching, onset or end of growth there is unsure. Up to 400 °C the film is etched as IrO3 in only some functionals (375 to 400 °C in rev-vdW-DF2; 100 to 400 °C in RPBE), so that may be their error. At 100 °C that gas's vapour pressure is about 1e-16 Pa in rev-vdW-DF2, 1e-25 Pa in r²SCAN+rVV10, 1e-17 Pa in optB88-vdW and 1e3 Pa in RPBE.", "rev-vdW-DF2": 325.0, "r²SCAN+rVV10": 275.0, "optB88-vdW": 350.0, "RPBE": 0.0}, {"member": "HCHO", "note": "Growth counts as self-limited at 425 °C in r²SCAN+rVV10, though it's unlimited at a lower temperature. Only thresholds tell the two apart, so it may still rise in step with the dose. ", "rev-vdW-DF2": 0.0, "r²SCAN+rVV10": 0.0, "optB88-vdW": 25.0, "RPBE": 0.0}, {"member": "HCOOH", "note": "Growth counts as self-limited at 400 to 425 °C in r²SCAN+rVV10; 225 to 275 °C in optB88-vdW, though it's unlimited at a lower temperature. Only thresholds tell the two apart, so it may still rise in step with the dose. ", "rev-vdW-DF2": 0.0, "r²SCAN+rVV10": 0.0, "optB88-vdW": 75.0, "RPBE": 0.0}, {"member": "HI and then H2", "note": "Growth counts as self-limited at 375 to 400 °C in r²SCAN+rVV10, though it's unlimited at a lower temperature. Only thresholds tell the two apart, so it may still rise in step with the dose. ", "rev-vdW-DF2": 0.0, "r²SCAN+rVV10": 25.0, "optB88-vdW": 0.0, "RPBE": 0.0}, {"member": "N2H4", "note": "Growth counts as self-limited at 400 °C in r²SCAN+rVV10, though it's unlimited at a lower temperature. Only thresholds tell the two apart, so it may still rise in step with the dose. Near or below the simulated amounts of NH*, DFT's layers rebuild the face or react, so their saturation is unsure, and a real face may go on reacting.", "rev-vdW-DF2": 0.0, "r²SCAN+rVV10": 0.0, "optB88-vdW": 0.0, "RPBE": 0.0}, {"member": "N2O", "note": "With shared crowding, 0 K. At 200 °C rev-vdW-DF2 favours solid IrO2 after N2O, by 0.18 eV an atom. The model keeps such atoms on top, for another dose to remove, so a real film may be less pure, or that solid. IrO3 leaves as fast as its vapour pressure in the model allows at 325 to 400 °C in rev-vdW-DF2; 500 to 625 °C in r²SCAN+rVV10; 325 to 475 °C in optB88-vdW. That rate is an upper bound, and the pressure can be several powers of ten off, so any etching, onset or end of growth there is unsure. Up to 400 °C the film is etched as IrO3 in only some functionals (400 °C in rev-vdW-DF2; 350 to 400 °C in RPBE), so that may be their error. At 350 °C that gas's vapour pressure is about 1e-5 Pa in rev-vdW-DF2, 1e-10 Pa in r²SCAN+rVV10, 1e-6 Pa in optB88-vdW and 1e6 Pa in RPBE.", "rev-vdW-DF2": 325.0, "r²SCAN+rVV10": 250.0, "optB88-vdW": 350.0, "RPBE": 0.0}, {"member": "NH3", "note": "With shared crowding, 100 K. Growth counts as self-limited at 400 to 425 °C in r²SCAN+rVV10, though it's unlimited at a lower temperature. Only thresholds tell the two apart, so it may still rise in step with the dose. ", "rev-vdW-DF2": 0.0, "r²SCAN+rVV10": 0.0, "optB88-vdW": 0.0, "RPBE": 0.0}, {"member": "NH3 and then H2", "note": "With shared crowding, 150 K. Growth counts as self-limited at 375 to 400 °C in r²SCAN+rVV10, though it's unlimited at a lower temperature. Only thresholds tell the two apart, so it may still rise in step with the dose. ", "rev-vdW-DF2": 0.0, "r²SCAN+rVV10": 25.0, "optB88-vdW": 0.0, "RPBE": 0.0}, {"member": "O2", "note": "With shared crowding, 0 K. At 200 °C rev-vdW-DF2 favours solid IrO2 after O2, by 0.47 eV an atom. The model keeps such atoms on top, for another dose to remove, so a real film may be less pure, or that solid. IrO2 or IrO3 leaves as fast as its vapour pressure in the model allows at 325 to 650 °C in rev-vdW-DF2; 500 to 650 °C in r²SCAN+rVV10; 325 to 650 °C in optB88-vdW. That rate is an upper bound, and the pressure can be several powers of ten off, so any etching, onset or end of growth there is unsure. Up to 400 °C the film is etched as IrO3 in only some functionals (375 to 400 °C in rev-vdW-DF2; 50 to 400 °C in RPBE), so that may be their error. At 50 °C that gas's vapour pressure is about 1e-21 Pa in rev-vdW-DF2, 1e-30 Pa in r²SCAN+rVV10, 1e-22 Pa in optB88-vdW and 1e2 Pa in RPBE.", "rev-vdW-DF2": 325.0, "r²SCAN+rVV10": 250.0, "optB88-vdW": 350.0, "RPBE": 0.0}, {"member": "O2 and then CH3OH", "note": "IrO2 or IrO3 leaves as fast as its vapour pressure in the model allows at 325 to 650 °C in rev-vdW-DF2; 500 to 650 °C in r²SCAN+rVV10; 325 to 650 °C in optB88-vdW. That rate is an upper bound, and the pressure can be several powers of ten off, so any etching, onset or end of growth there is unsure. Up to 400 °C the film is etched as IrO3 in only some functionals (350 to 400 °C in rev-vdW-DF2; 375 to 400 °C in optB88-vdW; 50 to 400 °C in RPBE), so that may be their error. At 50 °C that gas's vapour pressure is about 1e-21 Pa in rev-vdW-DF2, 1e-30 Pa in r²SCAN+rVV10, 1e-22 Pa in optB88-vdW and 1e2 Pa in RPBE.", "rev-vdW-DF2": 0.0, "r²SCAN+rVV10": 0.0, "optB88-vdW": 0.0, "RPBE": 0.0}, {"member": "O2 and then H2", "note": "With shared crowding, 50 K. At 125 °C rev-vdW-DF2 favours solid IrO2 after O2, by 0.45 eV an atom. The model keeps such atoms on top, for another dose to remove, so a real film may be less pure, or that solid. IrO2 or IrO3 leaves as fast as its vapour pressure in the model allows at 325 to 650 °C in rev-vdW-DF2; 500 to 650 °C in r²SCAN+rVV10; 325 to 650 °C in optB88-vdW. That rate is an upper bound, and the pressure can be several powers of ten off, so any etching, onset or end of growth there is unsure. Growth counts as self-limited at 275 °C in optB88-vdW, though it's unlimited at a lower temperature. Only thresholds tell the two apart, so it may still rise in step with the dose. Up to 400 °C the film is etched as IrO3 in only some functionals (350 to 400 °C in rev-vdW-DF2; 375 to 400 °C in optB88-vdW; 50 to 400 °C in RPBE), so that may be their error. At 50 °C that gas's vapour pressure is about 1e-21 Pa in rev-vdW-DF2, 1e-30 Pa in r²SCAN+rVV10, 1e-22 Pa in optB88-vdW and 1e2 Pa in RPBE.", "rev-vdW-DF2": 150.0, "r²SCAN+rVV10": 100.0, "optB88-vdW": 175.0, "RPBE": 0.0}, {"member": "O2 and then NH3", "note": "With shared crowding, 0 K. At 125 °C rev-vdW-DF2 favours solid IrO2 after O2, by 0.45 eV an atom; and IrO2 after NH3, by 0.44 eV an atom. The model keeps such atoms on top, for another dose to remove, so a real film may be less pure, or that solid. IrO2 or IrO3 leaves as fast as its vapour pressure in the model allows at 325 to 650 °C in rev-vdW-DF2; 500 to 650 °C in r²SCAN+rVV10; 325 to 650 °C in optB88-vdW. That rate is an upper bound, and the pressure can be several powers of ten off, so any etching, onset or end of growth there is unsure. Up to 400 °C the film is etched as IrO3 in only some functionals (350 to 400 °C in rev-vdW-DF2; 375 to 400 °C in optB88-vdW; 50 to 400 °C in RPBE), so that may be their error. At 50 °C that gas's vapour pressure is about 1e-21 Pa in rev-vdW-DF2, 1e-30 Pa in r²SCAN+rVV10, 1e-22 Pa in optB88-vdW and 1e2 Pa in RPBE.", "rev-vdW-DF2": 175.0, "r²SCAN+rVV10": 125.0, "optB88-vdW": 200.0, "RPBE": 0.0}, {"member": "O3", "note": "With shared crowding, 0 K. At 225 °C rev-vdW-DF2 favours solid IrO2 after O3, by 1.07 eV an atom. The model keeps such atoms on top, for another dose to remove, so a real film may be less pure, or that solid. IrO2 or IrO3 leaves as fast as its vapour pressure in the model allows at 325 to 350 and 425 to 650 °C in rev-vdW-DF2; 500 to 650 °C in r²SCAN+rVV10; 325 to 650 °C in optB88-vdW. That rate is an upper bound, and the pressure can be several powers of ten off, so any etching, onset or end of growth there is unsure. Up to 400 °C the film is etched as IrO3 in only some functionals (400 °C in rev-vdW-DF2; 50 to 400 °C in RPBE), so that may be their error. At 50 °C that gas's vapour pressure is about 1e-21 Pa in rev-vdW-DF2, 1e-30 Pa in r²SCAN+rVV10, 1e-22 Pa in optB88-vdW and 1e2 Pa in RPBE. Near or below the simulated amounts of O*, DFT's layers rebuild the face or react, so their saturation is unsure, and a real face may go on reacting.", "rev-vdW-DF2": 350.0, "r²SCAN+rVV10": 250.0, "optB88-vdW": 350.0, "RPBE": 0.0}, {"member": "O3 and then H2", "note": "With shared crowding, 25 K. At 125 °C rev-vdW-DF2 favours solid IrO2 after O3, by 1.19 eV an atom. The model keeps such atoms on top, for another dose to remove, so a real film may be less pure, or that solid. IrO2 or IrO3 leaves as fast as its vapour pressure in the model allows at 325 to 350 and 425 to 650 °C in rev-vdW-DF2; 500 to 650 °C in r²SCAN+rVV10; 325 to 650 °C in optB88-vdW. That rate is an upper bound, and the pressure can be several powers of ten off, so any etching, onset or end of growth there is unsure. Growth counts as self-limited at 275 °C in optB88-vdW, though it's unlimited at a lower temperature. Only thresholds tell the two apart, so it may still rise in step with the dose. Up to 400 °C the film is etched as IrO3 in only some functionals (350 to 400 °C in rev-vdW-DF2; 375 to 400 °C in optB88-vdW; 50 to 400 °C in RPBE), so that may be their error. At 50 °C that gas's vapour pressure is about 1e-21 Pa in rev-vdW-DF2, 1e-30 Pa in r²SCAN+rVV10, 1e-22 Pa in optB88-vdW and 1e2 Pa in RPBE. Near or below the simulated amounts of O*, DFT's layers rebuild the face or react, so their saturation is unsure, and a real face may go on reacting.", "rev-vdW-DF2": 150.0, "r²SCAN+rVV10": 100.0, "optB88-vdW": 175.0, "RPBE": 0.0}, {"member": "chd", "note": "With shared crowding, 75 K. ", "rev-vdW-DF2": 0.0, "r²SCAN+rVV10": 0.0, "optB88-vdW": 0.0, "RPBE": 0.0}], "agreement": {"margin": 25.0, "all methods but RPBE": {"on_each_member's_sign": {"agree": 7, "disagree": 0, "too_close_to_tell": 16}, "on_each_pair's_order": {"agree": 124, "disagree": 0, "too_close_to_tell": 129}}, "all methods": {"on_each_member's_sign": {"agree": 0, "disagree": 0, "too_close_to_tell": 23}, "on_each_pair's_order": {"agree": 0, "disagree": 0, "too_close_to_tell": 253}}, "r²SCAN+rVV10 against rev-vdW-DF2": {"on_each_member's_sign": {"agree": 7, "disagree": 0, "too_close_to_tell": 16}, "on_each_pair's_order": {"agree": 124, "disagree": 0, "too_close_to_tell": 129}, "mean_difference": -16.3, "mean_absolute_difference_as_percent_of_the_mean_size": 29.2, "mean_absolute_difference_in_changes_between_members_as_percent_of_their_mean_size": 29.5}, "optB88-vdW against rev-vdW-DF2": {"on_each_member's_sign": {"agree": 7, "disagree": 0, "too_close_to_tell": 16}, "on_each_pair's_order": {"agree": 124, "disagree": 0, "too_close_to_tell": 129}, "mean_difference": 10.9, "mean_absolute_difference_as_percent_of_the_mean_size": 13.9, "mean_absolute_difference_in_changes_between_members_as_percent_of_their_mean_size": 13.2}, "RPBE against rev-vdW-DF2": {"on_each_member's_sign": {"agree": 0, "disagree": 0, "too_close_to_tell": 23}, "on_each_pair's_order": {"agree": 0, "disagree": 0, "too_close_to_tell": 253}, "mean_difference": -78.3, "mean_absolute_difference_as_percent_of_the_mean_size": 100.0, "mean_absolute_difference_in_changes_between_members_as_percent_of_their_mean_size": 100.0}}}]}